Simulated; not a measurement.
{"material": "Cmcm InVO₄(010) on Fm-3m CaF₂(111)", "family": "junctions of semiconductors and insulators", "design": {"substrate": "CaF2", "film": "InVO4", "fit": 1}, "method": "One abrupt interface between two stoichiometric slabs in vacuum, at 0 K, with the film strained to the substrate. Indices are on the axes of each space group's standard setting. Each crystal was relaxed beforehand in r²SCAN+rVV10 in VASP. The learned potential PET-MAD ranked its faces and endings, and with D3 chose the arrangement, and but for magnetic metals and some other magnets set the film's thinning and inner displacements and each slab's far face, which DFT holds as they are. r²SCAN+rVV10 in our DFT code (PAW, 480 eV, dipole correction) relaxed up to 6 Å on each side of the interface, and the same atoms of each slab alone, for up to three pairs of endings. The values are those of the pair with the highest work of separation less the cost of its two cuts, which is the potential's less what the bare slabs gain in DFT. Band edges are those of the unstrained bulk crystals in HSE06, plus any spin–orbit shift from r²SCAN in VASP, lined up by the atoms' potentials in each slab's middle, and followed to the interface along any field there.", "check_against_measurements": {"summary": "The valence offsets were compared with published measurements on 103 pairs, whatever face was measured, and the conduction offsets on 40, many of them derived from measured gaps. They were 0.91 and 0.93 eV off (root mean square). Half of the valence offsets were within 0.38 eV, but 19 missed by over 1 eV, and the worst by 3.9 eV. Sorted afterwards, those with a face that is said to be made neutral by a partly filled plane, or with a warning of a field, did no better than predicting no change, and those with a gap of over 6 eV were about 1.2 eV off. The work and the dipole are unchecked. About a fifth of the library was added after this comparison: most of its magnets, ordered alloys and semimetals, every crystal of over 24 atoms, and those with Pr, Nd or a noble gas.", "properties": {"valence offset": {"bar": "missed, with a mean error in a change of 0.92 eV, against a bar of 0.35 and 1.76 for predicting no change", "least_change_taken_as_resolved": "0.95 eV"}, "conduction offset": {"bar": "missed, with a mean error in a change of 0.70 eV, against a bar of 0.35 and 1.42 for predicting no change", "least_change_taken_as_resolved": "0.95 eV"}}}, "known_limit": "Our DFT code often warns that a k-mesh, which is shifted off Γ, lacks the crystal's symmetry. For 107 bulk crystals with that warning, the HSE06 gaps were within 0.1 eV of VASP's. Its effect on the slabs is untested.", "warnings": ["Nothing tests how far the two crystals would react in time, or whether this interface could be grown. Other faces, endings or oxygen contents can give very different values."], "caution": "Some of these results are doubtful; see the notes after them.", "substrate": {"formula": "CaF2", "space_group": "Fm-3m", "lattice_lengths_A": [5.427, 5.427, 5.427], "face": "(111)", "cells_in_the_ending": 1, "outer_planes_before_relaxing": "F, Ca at 0.8 Å, F at 1.6 Å", "on_the_relaxed_bare_face": "each element's outermost atom lies at a depth of 0.0 Å for F and 0.8 Å for Ca", "hse06_gap_eV": 9.49, "r2scan_rvv10_gap_without_spin_orbit_coupling_eV": 7.94, "spin_orbit_coupling_included": false, "bare_ionisation_energy_eV": 9.65, "bare_electron_affinity_eV": 0.16}, "film": {"formula": "InVO4", "space_group": "Cmcm", "lattice_lengths_A": [5.751, 8.446, 6.621], "face": "(010)", "cells_in_the_ending": 1, "outer_planes_before_relaxing": "O₂, V at 0.9 Å, In₂O₂ at 2.0 Å, O₂ at 2.3 Å", "on_the_relaxed_bare_face": "each element's outermost atom lies at a depth of 0.0 Å for O, 1.2 Å for V and 2.2 Å for In", "note": "The lattice lengths are the unstrained crystal's, and the bare levels the strained film's.", "hse06_gap_eV": 4.65, "r2scan_rvv10_gap_without_spin_orbit_coupling_eV": 3.53, "spin_orbit_coupling_included": true, "bare_ionisation_energy_eV": 10.18, "bare_electron_affinity_eV": 5.53}, "fit": "2 cells of InVO₄(010) on 6 of CaF₂(111), with [001] along [1-21], in 76.5 Å² and 228 atoms; the film is strained by +0.4% and +0.1% in the plane and −0.3% along its normal", "values": {"valence_offset_eV": 1.01, "conduction_offset_eV": -3.84, "work_of_separation_J_per_m2": 0.68, "shortest_distance_across_A": 2.06, "interface_dipole_eV": 1.54, "alignment": "straddling (type I), with the lower conduction edge in InVO₄ and the higher valence edge in InVO₄"}, "standard_errors": {}, "definitions": {"valence_offset_eV": "The film's valence edge less the substrate's.", "conduction_offset_eV": "The film's conduction edge less the substrate's.", "work_of_separation_J_per_m2": "The energy to part the interface into two relaxed slabs, with the film still strained.", "shortest_distance_across_A": "The shortest distance between an atom of the substrate and one of the film.", "interface_dipole_eV": "How far joining raises the film's levels against the substrate's, from where a common vacuum level puts them."}, "search": ["the learned potential PET-MAD, with D3's dispersion, relaxed 32 placings, and has a work of separation of 0.66 J/m² for this one", "CaF₂ ends, before relaxing and in one cell of its face, in F, Ca at 0.8 Å, F at 1.6 Å", "InVO₄ ends, before relaxing and in one cell of its face, in O₂, V at 0.9 Å, In₂O₂ at 2.0 Å, O₂ at 2.3 Å"], "other_endings": [], "bonding": "shortest distance across 2.06 Å (In–F, the film's atom first); contacts within 1.17 times their covalent radii and 0.7 Å of both atoms' shortest: In–F 1.3 per nm² at 2.06 Å, V–F 1.3 per nm² at 2.16 Å, O–Ca 5.2 per nm² at 2.37–2.56 Å", "structure": {"cell_A": [[0.0, 6.647, 0.0], [-11.512, 0.0, 0.0], [0.0, 0.0, 53.76]], "symbols": "F Ca F F Ca F F Ca F F Ca F F Ca F F Ca F F Ca F F Ca F F Ca F F Ca F F Ca F F Ca F F Ca F F Ca F F Ca F F Ca F F Ca F F Ca F F Ca F F Ca F F Ca F F Ca F F Ca F F Ca F F Ca F F Ca F F Ca F F Ca F F Ca F F Ca F F Ca F F Ca F F Ca F F Ca F F Ca F F Ca F O O V O O In In O O V O O O O V O O In In O O V O O O O V O O In In O O V O O O O V O O In In O O V O O O O V O O In In O O V O O O O V O O In In O O V O O O O V O O In In O O V O O O O V O O In In O O V O O O O V O O In In O O V O O O O V O O In In O O V O O", "substrate_atoms": 108, "positions_from_the_learned_potential_A": [[-7.67, 0.0, 7.08], [-5.75, 1.11, 7.88], [-7.67, 2.22, 8.67], [-5.76, 1.11, 10.22], [-7.68, 2.21, 11.0], [-7.67, 6.64, 11.79], [-7.67, 2.22, 13.36], [-7.67, 0.0, 14.14], [-5.76, 1.11, 14.93], [-7.67, 0.0, 16.49], [-5.76, 1.11, 17.28], [-7.67, 2.22, 18.06], [-5.75, 1.08, 19.65], [-7.68, 2.18, 20.39], [-7.75, 6.59, 21.23], [-7.65, 2.16, 22.66], [-7.59, 0.07, 23.59], [-5.67, 1.17, 24.29], [-9.59, 3.33, 7.08], [-7.67, 4.43, 7.88], [-9.59, 5.54, 8.67], [-7.67, 4.43, 10.22], [-9.6, 5.54, 11.0], [-9.59, 3.32, 11.79], [-9.59, 5.54, 13.36], [-9.59, 3.32, 14.14], [-7.67, 4.43, 14.93], [-9.59, 3.32, 16.49], [-7.67, 4.43, 17.28], [-9.59, 5.54, 18.06], [-7.67, 4.42, 19.63], [-9.6, 5.5, 20.45], [-9.58, 3.27, 21.17], [-9.99, 5.34, 22.79], [-9.44, 3.24, 23.62], [-7.66, 4.55, 23.86], [-3.83, 0.0, 7.08], [-1.92, 1.11, 7.88], [-3.83, 2.22, 8.67], [-1.92, 1.11, 10.22], [-3.84, 2.21, 11.0], [-3.84, 6.64, 11.79], [-3.84, 2.22, 13.36], [-3.84, 0.0, 14.14], [-1.92, 1.11, 14.93], [-3.84, 0.0, 16.49], [-1.92, 1.11, 17.28], [-3.84, 2.22, 18.06], [-1.92, 1.14, 19.61], [-3.83, 2.2, 20.43], [-3.74, 6.63, 21.24], [-3.76, 2.15, 22.78], [-3.84, 6.61, 23.66], [-1.67, 1.09, 24.53], [-5.75, 3.33, 7.08], [-3.84, 4.43, 7.88], [-5.75, 5.54, 8.67], [-3.84, 4.43, 10.22], [-5.76, 5.54, 11.0], [-5.76, 3.32, 11.79], [-5.76, 5.54, 13.36], [-5.76, 3.32, 14.14], [-3.84, 4.43, 14.93], [-5.76, 3.32, 16.49], [-3.84, 4.43, 17.28], [-5.76, 5.54, 18.06], [-3.83, 4.44, 19.62], [-5.75, 5.53, 20.43], [-5.73, 3.31, 21.2], [-5.67, 5.63, 22.69], [-5.82, 3.32, 23.5], [-4.0, 4.41, 24.32], [-11.51, 0.0, 7.08], [-9.59, 1.11, 7.88], [-11.51, 2.22, 8.67], [-9.59, 1.11, 10.22], [-0.0, 2.21, 11.0], [-11.51, 6.64, 11.79], [-11.51, 2.22, 13.36], [0.0, 0.0, 14.14], [-9.59, 1.11, 14.93], [0.0, 0.0, 16.49], [-9.59, 1.11, 17.28], [-11.51, 2.22, 18.06], [-9.61, 1.09, 19.62], [-0.01, 2.28, 20.4], [-0.05, 0.1, 21.15], [-0.05, 2.43, 22.81], [-11.49, 0.21, 23.37], [-9.65, 1.01, 24.21], [-1.91, 3.33, 7.08], [-11.51, 4.43, 7.88], [-1.91, 5.54, 8.67], [-11.51, 4.43, 10.22], [-1.92, 5.54, 11.0], [-1.92, 3.32, 11.79], [-1.92, 5.54, 13.36], [-1.92, 3.32, 14.14], [-11.51, 4.43, 14.93], [-1.92, 3.32, 16.49], [-11.51, 4.43, 17.28], [-1.92, 5.54, 18.06], [-0.01, 4.46, 19.64], [-1.93, 5.55, 20.41], [-1.95, 3.37, 21.22], [-1.78, 5.49, 22.95], [-2.07, 3.32, 23.6], [-10.78, 3.67, 25.49], [-2.04, 3.54, 46.66], [-2.04, 6.21, 46.68], [-2.04, 4.88, 45.78], [-3.61, 4.89, 44.76], [-0.49, 4.89, 44.75], [-10.68, 3.27, 44.46], [-10.68, 6.51, 44.46], [-0.51, 1.57, 44.41], [-3.58, 1.56, 44.41], [-2.05, 1.57, 43.46], [-2.04, 2.9, 42.48], [-2.04, 0.23, 42.48], [-10.68, 3.5, 42.35], [-10.68, 6.28, 42.35], [-10.67, 4.89, 41.45], [-0.64, 4.89, 40.51], [-3.43, 4.89, 40.51], [-2.04, 3.23, 40.32], [-2.04, 6.55, 40.32], [-3.44, 1.57, 40.14], [-0.64, 1.56, 40.14], [-10.67, 1.56, 39.17], [-10.67, 2.94, 38.22], [-10.67, 0.19, 38.22], [-2.04, 3.52, 38.21], [-2.04, 6.26, 38.21], [-2.04, 4.89, 37.27], [-3.52, 4.89, 36.29], [-0.56, 4.89, 36.3], [-10.67, 3.23, 36.11], [-10.67, 6.55, 36.11], [-0.56, 1.57, 35.93], [-3.52, 1.56, 35.93], [-2.04, 1.56, 34.96], [-2.04, 2.94, 34.01], [-2.04, 0.19, 34.01], [-10.68, 3.52, 34.0], [-10.68, 6.26, 34.0], [-10.67, 4.89, 33.06], [-0.64, 4.89, 32.08], [-3.43, 4.89, 32.09], [-2.04, 3.23, 31.9], [-2.04, 6.55, 31.9], [-3.44, 1.57, 31.72], [-0.64, 1.56, 31.72], [-10.68, 1.55, 30.74], [-10.72, 2.8, 29.66], [-10.68, 0.1, 29.92], [-1.97, 3.56, 29.81], [-1.98, 6.26, 29.78], [-1.99, 4.89, 28.84], [-3.51, 4.9, 27.95], [-0.52, 4.87, 27.82], [-10.73, 3.14, 27.48], [-10.66, 6.52, 27.83], [-0.59, 1.34, 27.19], [-3.31, 1.83, 27.99], [-2.31, 1.57, 26.58], [-2.36, 3.06, 25.94], [-3.48, 0.33, 26.01], [-7.8, 3.54, 46.66], [-7.8, 6.21, 46.68], [-7.8, 4.88, 45.78], [-9.37, 4.89, 44.76], [-6.24, 4.89, 44.75], [-4.92, 3.27, 44.46], [-4.93, 6.51, 44.46], [-6.27, 1.57, 44.41], [-9.34, 1.56, 44.41], [-7.8, 1.57, 43.46], [-7.8, 2.9, 42.48], [-7.8, 0.23, 42.48], [-4.92, 3.5, 42.35], [-4.92, 6.28, 42.35], [-4.92, 4.89, 41.45], [-6.4, 4.89, 40.51], [-9.19, 4.89, 40.51], [-7.79, 3.23, 40.32], [-7.8, 6.55, 40.32], [-9.19, 1.57, 40.14], [-6.4, 1.56, 40.14], [-4.92, 1.56, 39.17], [-4.92, 2.94, 38.22], [-4.92, 0.19, 38.22], [-7.8, 3.52, 38.21], [-7.8, 6.26, 38.21], [-7.8, 4.89, 37.27], [-9.28, 4.89, 36.29], [-6.31, 4.89, 36.3], [-4.92, 3.23, 36.11], [-4.92, 6.55, 36.11], [-6.31, 1.57, 35.93], [-9.28, 1.56, 35.93], [-7.8, 1.56, 34.96], [-7.8, 2.94, 34.01], [-7.79, 0.19, 34.01], [-4.92, 3.52, 34.0], [-4.92, 6.26, 34.0], [-4.92, 4.89, 33.06], [-6.4, 4.89, 32.08], [-9.19, 4.89, 32.09], [-7.79, 3.23, 31.9], [-7.8, 6.55, 31.9], [-9.19, 1.57, 31.72], [-6.4, 1.56, 31.72], [-4.92, 1.59, 30.78], [-4.95, 3.07, 30.03], [-4.93, 0.28, 29.76], [-7.76, 3.57, 29.75], [-7.81, 6.25, 29.74], [-7.78, 4.91, 28.77], [-9.3, 4.85, 27.82], [-6.22, 4.93, 27.84], [-4.86, 3.29, 27.97], [-4.79, 6.64, 27.63], [-6.12, 1.68, 27.51], [-9.34, 1.5, 27.51], [-7.73, 1.47, 26.64], [-7.8, 2.62, 25.5], [-7.63, 6.63, 25.98]], "relaxed_positions_A": [[-7.67, 0.0, 7.08], [-5.75, 1.11, 7.88], [-7.67, 2.22, 8.67], [-5.76, 1.11, 10.22], [-7.68, 2.21, 11.0], [-7.67, 6.64, 11.79], [-7.67, 2.22, 13.36], [-7.67, 0.0, 14.14], [-5.76, 1.11, 14.93], [-7.67, 0.0, 16.49], [-5.76, 1.11, 17.28], [-7.67, 2.22, 18.06], [-5.75, 1.08, 19.65], [-7.68, 2.18, 20.38], [-7.75, 6.58, 21.23], [-7.65, 2.15, 22.66], [-7.58, 0.07, 23.58], [-5.68, 1.17, 24.28], [-9.59, 3.33, 7.08], [-7.67, 4.43, 7.88], [-9.59, 5.54, 8.67], [-7.67, 4.43, 10.22], [-9.6, 5.54, 11.0], [-9.59, 3.32, 11.79], [-9.59, 5.54, 13.36], [-9.59, 3.32, 14.14], [-7.67, 4.43, 14.93], [-9.59, 3.32, 16.49], [-7.67, 4.43, 17.28], [-9.59, 5.54, 18.06], [-7.67, 4.42, 19.62], [-9.6, 5.5, 20.44], [-9.57, 3.27, 21.17], [-10.02, 5.31, 22.79], [-9.44, 3.24, 23.61], [-7.67, 4.55, 23.83], [-3.83, 0.0, 7.08], [-1.92, 1.11, 7.88], [-3.83, 2.22, 8.67], [-1.92, 1.11, 10.22], [-3.84, 2.21, 11.0], [-3.84, 6.64, 11.79], [-3.84, 2.22, 13.36], [-3.84, 0.0, 14.14], [-1.92, 1.11, 14.93], [-3.84, 0.0, 16.49], [-1.92, 1.11, 17.28], [-3.84, 2.22, 18.06], [-1.92, 1.14, 19.61], [-3.83, 2.2, 20.42], [-3.74, 6.63, 21.23], [-3.75, 2.15, 22.77], [-3.85, 6.62, 23.65], [-1.67, 1.1, 24.54], [-5.75, 3.33, 7.08], [-3.84, 4.43, 7.88], [-5.75, 5.54, 8.67], [-3.84, 4.43, 10.22], [-5.76, 5.54, 11.0], [-5.76, 3.32, 11.79], [-5.76, 5.54, 13.36], [-5.76, 3.32, 14.14], [-3.84, 4.43, 14.93], [-5.76, 3.32, 16.49], [-3.84, 4.43, 17.28], [-5.76, 5.54, 18.06], [-3.84, 4.43, 19.62], [-5.75, 5.53, 20.42], [-5.72, 3.31, 21.19], [-5.67, 5.63, 22.69], [-5.82, 3.32, 23.49], [-4.0, 4.41, 24.3], [-11.51, 0.0, 7.08], [-9.59, 1.11, 7.88], [-11.51, 2.22, 8.67], [-9.59, 1.11, 10.22], [-0.0, 2.21, 11.0], [-11.51, 6.64, 11.79], [-11.51, 2.22, 13.36], [0.0, 0.0, 14.14], [-9.59, 1.11, 14.93], [0.0, 0.0, 16.49], [-9.59, 1.11, 17.28], [-11.51, 2.22, 18.06], [-9.61, 1.09, 19.62], [-0.0, 2.28, 20.39], [-0.05, 0.11, 21.15], [-0.05, 2.42, 22.81], [-11.49, 0.2, 23.37], [-9.65, 1.0, 24.2], [-1.91, 3.33, 7.08], [-11.51, 4.43, 7.88], [-1.91, 5.54, 8.67], [-11.51, 4.43, 10.22], [-1.92, 5.54, 11.0], [-1.92, 3.32, 11.79], [-1.92, 5.54, 13.36], [-1.92, 3.32, 14.14], [-11.51, 4.43, 14.93], [-1.92, 3.32, 16.49], [-11.51, 4.43, 17.28], [-1.92, 5.54, 18.06], [-0.01, 4.46, 19.63], [-1.93, 5.55, 20.4], [-1.95, 3.37, 21.21], [-1.79, 5.5, 22.95], [-2.06, 3.33, 23.59], [-10.78, 3.67, 25.48], [-2.04, 3.54, 46.64], [-2.04, 6.21, 46.67], [-2.04, 4.88, 45.76], [-3.61, 4.89, 44.74], [-0.49, 4.89, 44.73], [-10.68, 3.27, 44.44], [-10.68, 6.51, 44.44], [-0.51, 1.57, 44.4], [-3.58, 1.56, 44.39], [-2.04, 1.56, 43.44], [-2.04, 2.9, 42.46], [-2.04, 0.23, 42.46], [-10.67, 3.5, 42.33], [-10.67, 6.28, 42.33], [-10.67, 4.89, 41.43], [-0.64, 4.89, 40.49], [-3.43, 4.89, 40.49], [-2.04, 3.23, 40.31], [-2.04, 6.55, 40.31], [-3.43, 1.57, 40.12], [-0.64, 1.56, 40.12], [-10.67, 1.56, 39.15], [-10.67, 2.94, 38.21], [-10.67, 0.19, 38.21], [-2.04, 3.51, 38.2], [-2.04, 6.26, 38.2], [-2.04, 4.89, 37.25], [-3.52, 4.89, 36.28], [-0.56, 4.89, 36.28], [-10.67, 3.23, 36.1], [-10.67, 6.55, 36.1], [-0.56, 1.57, 35.91], [-3.52, 1.56, 35.91], [-2.04, 1.56, 34.94], [-2.04, 2.94, 34.0], [-2.04, 0.19, 34.0], [-10.67, 3.51, 33.99], [-10.68, 6.26, 33.99], [-10.67, 4.89, 33.04], [-0.64, 4.89, 32.07], [-3.43, 4.89, 32.07], [-2.04, 3.23, 31.88], [-2.04, 6.55, 31.88], [-3.43, 1.57, 31.7], [-0.64, 1.56, 31.7], [-10.68, 1.54, 30.72], [-10.72, 2.8, 29.65], [-10.68, 0.1, 29.9], [-1.98, 3.56, 29.8], [-1.97, 6.26, 29.77], [-1.98, 4.89, 28.83], [-3.5, 4.91, 27.93], [-0.52, 4.87, 27.8], [-10.73, 3.14, 27.48], [-10.65, 6.52, 27.82], [-0.58, 1.34, 27.18], [-3.32, 1.82, 27.96], [-2.3, 1.57, 26.55], [-2.34, 3.07, 25.93], [-3.48, 0.33, 25.99], [-7.8, 3.54, 46.64], [-7.79, 6.21, 46.67], [-7.8, 4.88, 45.76], [-9.37, 4.89, 44.74], [-6.24, 4.89, 44.73], [-4.92, 3.27, 44.44], [-4.93, 6.51, 44.44], [-6.27, 1.57, 44.4], [-9.33, 1.56, 44.39], [-7.8, 1.56, 43.44], [-7.8, 2.9, 42.46], [-7.8, 0.23, 42.46], [-4.92, 3.5, 42.33], [-4.92, 6.28, 42.33], [-4.92, 4.89, 41.43], [-6.4, 4.89, 40.49], [-9.19, 4.89, 40.49], [-7.79, 3.23, 40.31], [-7.79, 6.55, 40.31], [-9.19, 1.57, 40.12], [-6.4, 1.56, 40.12], [-4.92, 1.56, 39.15], [-4.92, 2.94, 38.21], [-4.92, 0.19, 38.21], [-7.8, 3.51, 38.2], [-7.8, 6.26, 38.2], [-7.8, 4.89, 37.25], [-9.28, 4.89, 36.28], [-6.31, 4.89, 36.28], [-4.92, 3.23, 36.1], [-4.92, 6.55, 36.1], [-6.31, 1.57, 35.91], [-9.28, 1.56, 35.91], [-7.79, 1.56, 34.94], [-7.79, 2.94, 34.0], [-7.79, 0.19, 34.0], [-4.92, 3.51, 33.99], [-4.92, 6.26, 33.99], [-4.92, 4.89, 33.04], [-6.4, 4.89, 32.07], [-9.19, 4.89, 32.07], [-7.79, 3.23, 31.88], [-7.79, 6.55, 31.88], [-9.19, 1.57, 31.7], [-6.4, 1.56, 31.7], [-4.92, 1.59, 30.76], [-4.94, 3.07, 30.02], [-4.92, 0.28, 29.74], [-7.76, 3.57, 29.74], [-7.81, 6.25, 29.73], [-7.77, 4.91, 28.75], [-9.29, 4.85, 27.81], [-6.22, 4.93, 27.82], [-4.85, 3.3, 27.96], [-4.78, 6.65, 27.61], [-6.12, 1.68, 27.5], [-9.34, 1.51, 27.51], [-7.73, 1.47, 26.63], [-7.81, 2.61, 25.49], [-7.63, 6.63, 25.97]], "largest_force_eV_per_A": 0.022}, "notes_on_the_results": {"warnings": ["Alone, the slab of InVO₄ has states deep in its gap, as a face that isn't fully reconstructed does. Its bare levels, the dipole and the work may therefore be far from a real surface's, and so may the line-up where the crystals hardly bond.", "The joined cell has rearranged, moving an atom of F in CaF₂ by 1.6 Å and an atom of O in InVO₄ by 1.5 Å, and another search could end elsewhere.", "The crystals have begun to react or mix, and the values include that. These atoms have lost at least half of their shortest bonds to their own crystal, and are bonded to the other: 1 F of CaF₂ (from Ca to In)."]}, "run_times": ["structure search with the learned potential PET-MAD and D3 (228 atoms): 532 s on 16 vCPUs (Intel Xeon).", "r²SCAN+rVV10 potentials and edges of a bulk crystal in our DFT code, 2 runs (3 to 12 atoms): 9 s each on 16 vCPUs (AMD EPYC, Intel Xeon).", "HSE06 band edges of a bulk crystal in our DFT code, 2 runs (3 to 12 atoms): 5 to 11 s each on 16 vCPUs (Intel Xeon).", "r²SCAN+rVV10 relaxation of a slab in our DFT code, 3 runs (108 to 228 atoms): 192 to 662 s each on 16 vCPUs (Intel Xeon).", "r²SCAN+rVV10 single point of a slab in our DFT code, 3 runs (108 to 228 atoms): 141 to 532 s each on 16 vCPUs (Intel Xeon)."]}